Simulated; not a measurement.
{"series": "Adsorption of ZrCl4 on bare HfO₂", "what_changes": "its form and face", "about": "These values are gathered from the members' own records, and the series may have further members that aren't given here. A pair of members is compared in the methods that have both. The methods disagree on it if two put it in opposite orders, each by more than any stated margin, and it's otherwise too close to tell if one is within that margin. Signs are counted likewise. A percentage is null where the mean size is within the margin. Agreement between methods doesn't show that they're right.", "quantities": [{"quantity": "adsorption energy, in eV", "methods_and_checks": ["Plane-wave PAW DFT, with one adsorbate in a periodic slab's cell. A learned potential proposed the poses, r²SCAN+rVV10 relaxed the best, and the other functionals took its lowest structure, which they relaxed again on metals and left as it was elsewhere, so another form may be lower in them. Each value is for the lowest structure found in which the adsorbate stays whole, counted from the clean slab and the free adsorbate, and is negative for binding. A member that reacted in every start, or in effect in its lowest structure, is missing. Reactions weren't searched for and no barrier was calculated, so a member with no remark on a lower product may be only metastable too. Members can also differ in their cell, as each one's coverage shows, and unlike surfaces in their slab's thickness and in how fully they're ended."], "members": [{"member": "bare monoclinic HfO₂(-111)", "note": "0.8 per nm²; Zr bonded to the surface's O at 1.99 Å, with 1 Zr–Cl bond much stretched; its class is unchecked against measurements; its own record has a doubt", "r²SCAN+rVV10": -3.5, "rev-vdW-DF2": -2.93, "RPBE-D3": -2.52, "HSE06-D3": -3.76, "ωB97M-V": -3.78}, {"member": "bare monoclinic HfO₂(001)", "note": "0.9 per nm²; Zr bonded to the surface's O at 2.00 Å, with 1 Zr–Cl bond much stretched, with 2 Hf–O bonds of the slab opened; counted from a metastable form of the clean slab; its class is unchecked against measurements; its own record has a doubt", "r²SCAN+rVV10": -4.4, "rev-vdW-DF2": -3.67, "RPBE-D3": -3.06, "HSE06-D3": -4.71, "ωB97M-V": -4.65}, {"member": "bare amorphous HfO₂", "note": "0.8 per nm²; Zr bonded to the surface's O at 2.04 Å, with 1 Zr–Cl bond much stretched; the search also met a lower product of a reaction, at -3.96 eV in r²SCAN+rVV10; its class is unchecked against measurements; its own record has a doubt", "r²SCAN+rVV10": -3.7, "rev-vdW-DF2": -3.18, "RPBE-D3": -2.87, "HSE06-D3": -4.0, "ωB97M-V": -3.96}], "agreement": {"margin": 0.05, "all methods": {"on_each_member's_sign": {"agree": 3, "disagree": 0}, "on_each_pair's_order": {"agree": 3, "disagree": 0}}, "rev-vdW-DF2 against r²SCAN+rVV10": {"on_each_member's_sign": {"agree": 3, "disagree": 0}, "on_each_pair's_order": {"agree": 3, "disagree": 0}, "mean_difference": 0.607, "mean_absolute_difference_as_percent_of_the_mean_size": 15.7, "mean_absolute_difference_in_changes_between_members_as_percent_of_their_mean_size": 23.3}, "RPBE-D3 against r²SCAN+rVV10": {"on_each_member's_sign": {"agree": 3, "disagree": 0}, "on_each_pair's_order": {"agree": 3, "disagree": 0}, "mean_difference": 1.05, "mean_absolute_difference_as_percent_of_the_mean_size": 27.2, "mean_absolute_difference_in_changes_between_members_as_percent_of_their_mean_size": 56.7}, "HSE06-D3 against r²SCAN+rVV10": {"on_each_member's_sign": {"agree": 3, "disagree": 0}, "on_each_pair's_order": {"agree": 3, "disagree": 0}, "mean_difference": -0.29, "mean_absolute_difference_as_percent_of_the_mean_size": 7.5, "mean_absolute_difference_in_changes_between_members_as_percent_of_their_mean_size": 5.6}, "ωB97M-V against r²SCAN+rVV10": {"on_each_member's_sign": {"agree": 3, "disagree": 0}, "on_each_pair's_order": {"agree": 3, "disagree": 0}, "mean_difference": -0.263, "mean_absolute_difference_as_percent_of_the_mean_size": 6.8, "mean_absolute_difference_in_changes_between_members_as_percent_of_their_mean_size": 3.3}}}]}